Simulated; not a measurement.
{"material": "P-3m1 ZrSe₂(0001) on P-3m1 HfS₂(0001)", "family": "junctions of semiconductors and insulators", "design": {"substrate": "HfS2", "film": "ZrSe2", "fit": 1}, "method": "One abrupt interface between two stoichiometric slabs in vacuum, at 0 K, with the film strained to the substrate. Each crystal was relaxed beforehand in r²SCAN+rVV10 in VASP. The learned potential PET-MAD ranked its faces and endings, and with D3 chose the arrangement, and but for a ferromagnet set the film's thinning and inner displacements and each slab's far face, which DFT holds as they are. r²SCAN+rVV10 in our DFT code (PAW, 480 eV, dipole correction) relaxed up to 6 Å on each side of the interface, and the same atoms of each slab alone, for up to three pairs of endings. The values are those of the pair with the highest work of separation less what its two cuts cost in the potential. Band edges are those of the unstrained bulk crystals in HSE06, plus any spin–orbit shift from r²SCAN in VASP, lined up by the atoms' potentials in each slab's middle, and followed to the interface along any field there.", "check_against_measurements": {"summary": "The valence offsets were compared with published measurements on 103 pairs, whatever face was measured, and the conduction offsets on 40, many of them derived from measured gaps. They were 0.91 and 0.93 eV off (root mean square). Half of the valence offsets were within 0.38 eV, but 19 missed by over 1 eV, and the worst by 3.9 eV. Sorted afterwards, those with a face that is said to be made neutral by a partly filled plane, or with a warning of a field, did no better than predicting no change, and those with a gap of over 6 eV were about 1.2 eV off. The work and the dipole are unchecked. About a fifth of the library was added after this comparison: most of its magnets, ordered alloys and semimetals, every crystal of over 24 atoms, and those with Pr, Nd or a noble gas.", "properties": {"valence offset": {"bar": "missed, with a mean error in a change of 0.92 eV, against a bar of 0.35 and 1.76 for predicting no change", "least_change_taken_as_resolved": "0.95 eV"}, "conduction offset": {"bar": "missed, with a mean error in a change of 0.70 eV, against a bar of 0.35 and 1.42 for predicting no change", "least_change_taken_as_resolved": "0.95 eV"}}}, "warnings": ["Nothing tests whether the two crystals would react, or whether this interface could be grown. Other faces, endings or oxygen contents can give very different values."], "caution": "Some of these results are doubtful; see the notes after them.", "substrate": {"formula": "HfS2", "space_group": "P-3m1", "lattice_lengths_A": [3.63, 3.63, 5.885], "face": "(0001)", "cells_in_the_ending": 1, "outer_planes_before_relaxing": "S, Hf at 1.4 Å, S at 2.9 Å", "hse06_gap_eV": 1.85, "spin_orbit_coupling_included": true, "bare_ionisation_energy_eV": 6.81, "bare_electron_affinity_eV": 4.96}, "film": {"formula": "ZrSe2", "space_group": "P-3m1", "lattice_lengths_A": [3.796, 3.796, 6.192], "face": "(0001)", "cells_in_the_ending": 1, "outer_planes_before_relaxing": "Se, Zr at 1.6 Å", "hse06_gap_eV": 0.85, "spin_orbit_coupling_included": true, "bare_ionisation_energy_eV": 5.73, "bare_electron_affinity_eV": 4.88}, "fit": "1 cell of ZrSe₂(0001) on 1 of HfS₂(0001), with [1-210] along [11-20], in 11.4 Å² and 24 atoms; the film is strained by −4.4% and −4.4% in the plane and +4.0% along its normal", "values": {"valence_offset_eV": 1.15, "conduction_offset_eV": 0.15, "work_of_separation_J_per_m2": 0.33, "shortest_distance_across_A": 3.66, "interface_dipole_eV": 0.07, "alignment": "between types I and II, as the two conduction edges are nearly level"}, "standard_errors": {}, "definitions": {"valence_offset_eV": "The film's valence edge less the substrate's.", "conduction_offset_eV": "The film's conduction edge less the substrate's.", "work_of_separation_J_per_m2": "The energy to part the interface into two relaxed slabs, with the film still strained.", "shortest_distance_across_A": "The shortest distance between an atom of the substrate and one of the film.", "interface_dipole_eV": "How far joining raises the film's levels against the substrate's, from where a common vacuum level puts them."}, "search": ["the learned potential PET-MAD, with D3's dispersion, relaxed 32 placings, and has a work of separation of 0.34 J/m² for this one", "HfS₂ ends, before relaxing and in one cell of its face, in S, Hf at 1.4 Å, S at 2.9 Å", "ZrSe₂ ends, before relaxing and in one cell of its face, in Se, Zr at 1.6 Å"], "other_endings": [], "bonding": "shortest distance across 3.66 Å (Se–S, the film's atom first); contacts within 1.17 times their covalent radii and 0.7 Å of both atoms' shortest: none", "structure": {"cell_A": [[3.63, 0.0, 0.0], [-1.815, 3.144, 0.0], [0.0, 0.0, 60.48]], "symbols": "S Hf S S Hf S S Hf S S Hf S Se Zr Se Se Zr Se Se Zr Se Se Zr Se", "substrate_atoms": 12, "positions_from_the_learned_potential_A": [[1.81, 1.04, 7.33], [1.81, 3.13, 8.77], [-0.0, 2.09, 10.2], [1.81, 1.05, 13.21], [0.0, 0.0, 14.65], [-0.0, 2.1, 16.09], [1.81, 1.05, 19.1], [0.0, 0.0, 20.54], [-0.0, 2.1, 21.97], [1.8, 1.07, 24.96], [3.62, 0.02, 26.39], [-0.01, 2.12, 27.83], [-0.06, 2.19, 53.15], [3.57, 0.09, 51.51], [1.75, 1.15, 49.87], [-0.06, 2.19, 46.9], [3.57, 0.1, 45.25], [1.75, 1.15, 43.61], [-0.06, 2.19, 40.46], [3.57, 0.1, 38.81], [1.75, 1.15, 37.17], [-0.04, 2.15, 34.13], [3.58, 0.04, 32.5], [1.77, 1.1, 30.86]], "relaxed_positions_A": [[1.81, 1.04, 7.33], [1.81, 3.13, 8.77], [-0.0, 2.09, 10.2], [1.81, 1.05, 13.21], [0.0, 0.0, 14.65], [0.0, 2.1, 16.09], [1.81, 1.05, 19.1], [0.0, 0.0, 20.54], [0.0, 2.1, 21.97], [1.8, 1.07, 24.96], [3.62, 0.02, 26.39], [-0.01, 2.12, 27.83], [-0.06, 2.19, 53.15], [3.57, 0.09, 51.51], [1.75, 1.15, 49.87], [-0.06, 2.19, 46.9], [3.57, 0.1, 45.25], [1.75, 1.15, 43.61], [-0.06, 2.19, 40.46], [3.57, 0.1, 38.81], [1.75, 1.15, 37.17], [-0.04, 2.15, 34.13], [3.58, 0.04, 32.5], [1.77, 1.1, 30.86]], "largest_force_eV_per_A": 0.073}, "notes_on_the_results": {"warnings": ["In the slab of ZrSe₂, the elements' potentials have shifted from the bulk's by amounts that differ by 0.46 eV, and their mean places its edges.", "Alone, the slab of ZrSe₂ has states deep in its gap, as a face that isn't fully reconstructed does. Its bare levels, the dipole and the work may therefore be far from a real surface's."]}, "run_times": ["structure search with the learned potential PET-MAD and D3 (24 atoms): 66 s on 16 vCPUs (AMD EPYC).", "r²SCAN+rVV10 potentials and edges of a bulk crystal in our DFT code, 2 runs (3 atoms): 5 to 6 s each on 16 vCPUs (AMD EPYC).", "HSE06 band edges of a bulk crystal in our DFT code, 2 runs (3 atoms): 7 to 8 s each on 16 vCPUs (AMD EPYC).", "r²SCAN+rVV10 relaxation of a slab in our DFT code, 3 runs (12 to 24 atoms): 11 to 67 s each on 16 vCPUs (AMD EPYC, Intel Xeon).", "r²SCAN+rVV10 single point of a slab in our DFT code, 3 runs (12 to 24 atoms): 7 to 84 s each on 16 vCPUs (AMD EPYC, Intel Xeon)."]}